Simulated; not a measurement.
{"series": "Ordered monolayers: R–SO₃H → RSO₃* + ½ H₂; bare Al(111); 4.84 molecules per nm²", "what_changes": "the tail", "about": "These values are gathered from the members' own records, and the series may have further members that aren't given here. A pair of members is compared in the methods that have both. The methods disagree on it if two put it in opposite orders, each by more than any stated margin, and it's otherwise too close to tell if one is within that margin. Signs are counted likewise. A percentage is null where the mean size is within the margin. Agreement between methods doesn't show that they're right.", "quantities": [{"quantity": "the energy of the equation, per molecule, in eV", "methods_and_checks": ["Plane-wave PAW DFT in VASP 6.6.1, at 0 K with no vibrations. rev-vdW-DF2 relaxed the structures, and r²SCAN+rVV10, optB88-vdW and BEEF-vdW are single points on those. This slab is thin: in single points with six more planes, three layers bound 0.05 to 0.14 eV (3 to 4%) more weakly, and their changes of work function were up to 0.1 eV (8%) more negative. These calculations missed our marks against measured monolayers, as their changes of work function are off by 69 to 87%, mostly too negative, and their energies are unchecked. A second, harder search of 55 random layers found a packing over 0.1 eV lower for 3 of them, by up to 0.3 eV (16%). It moved their changes of work function, which depend strongly on the packing, by about 0.14 eV (12%) on average, and by up to 1.6 eV."], "members": [{"member": "R = butyl", "rev-vdW-DF2": -2.26, "r²SCAN+rVV10": -2.3, "optB88-vdW": -2.56, "BEEF-vdW": -1.98}, {"member": "R = phenyl", "rev-vdW-DF2": -2.23, "r²SCAN+rVV10": -2.31, "optB88-vdW": -2.54, "BEEF-vdW": -1.85}, {"member": "R = octyl", "rev-vdW-DF2": -2.6, "r²SCAN+rVV10": -2.65, "optB88-vdW": -3.04, "BEEF-vdW": -2.21}, {"member": "R = dodecyl", "rev-vdW-DF2": -2.92, "r²SCAN+rVV10": -2.99, "optB88-vdW": -3.51, "BEEF-vdW": -2.41}, {"member": "R = octadecyl", "rev-vdW-DF2": -3.42, "r²SCAN+rVV10": -3.5, "optB88-vdW": -4.23, "BEEF-vdW": -2.75}], "agreement": {"margin": 0.1, "all methods": {"on_each_member's_sign": {"agree": 5, "disagree": 0}, "on_each_pair's_order": {"agree": 9, "disagree": 0, "too_close_to_tell": 1}}, "r²SCAN+rVV10 against rev-vdW-DF2": {"on_each_member's_sign": {"agree": 5, "disagree": 0}, "on_each_pair's_order": {"agree": 9, "disagree": 0, "too_close_to_tell": 1}, "mean_difference": -0.064, "mean_absolute_difference_as_percent_of_the_mean_size": 2.4, "mean_absolute_difference_in_changes_between_members_as_percent_of_their_mean_size": 3.6}, "optB88-vdW against rev-vdW-DF2": {"on_each_member's_sign": {"agree": 5, "disagree": 0}, "on_each_pair's_order": {"agree": 9, "disagree": 0, "too_close_to_tell": 1}, "mean_difference": -0.49, "mean_absolute_difference_as_percent_of_the_mean_size": 18.2, "mean_absolute_difference_in_changes_between_members_as_percent_of_their_mean_size": 42.8}, "BEEF-vdW against rev-vdW-DF2": {"on_each_member's_sign": {"agree": 5, "disagree": 0}, "on_each_pair's_order": {"agree": 9, "disagree": 0, "too_close_to_tell": 1}, "mean_difference": 0.446, "mean_absolute_difference_as_percent_of_the_mean_size": 16.6, "mean_absolute_difference_in_changes_between_members_as_percent_of_their_mean_size": 29.9}}}, {"quantity": "the change of work function, in eV", "methods_and_checks": ["Plane-wave PAW DFT in VASP 6.6.1, at 0 K with no vibrations. rev-vdW-DF2 relaxed the structures, and r²SCAN+rVV10, optB88-vdW and BEEF-vdW are single points on those. This slab is thin: in single points with six more planes, three layers bound 0.05 to 0.14 eV (3 to 4%) more weakly, and their changes of work function were up to 0.1 eV (8%) more negative. These calculations missed our marks against measured monolayers, as their changes of work function are off by 69 to 87%, mostly too negative, and their energies are unchecked. A second, harder search of 55 random layers found a packing over 0.1 eV lower for 3 of them, by up to 0.3 eV (16%). It moved their changes of work function, which depend strongly on the packing, by about 0.14 eV (12%) on average, and by up to 1.6 eV."], "members": [{"member": "R = butyl", "rev-vdW-DF2": -1.99, "r²SCAN+rVV10": -2.1, "optB88-vdW": -1.95, "BEEF-vdW": -1.89}, {"member": "R = phenyl", "rev-vdW-DF2": -2.0, "r²SCAN+rVV10": -2.16, "optB88-vdW": -1.96, "BEEF-vdW": -1.94}, {"member": "R = octyl", "rev-vdW-DF2": -1.96, "r²SCAN+rVV10": -2.09, "optB88-vdW": -1.92, "BEEF-vdW": -1.87}, {"member": "R = dodecyl", "rev-vdW-DF2": -1.99, "r²SCAN+rVV10": -2.11, "optB88-vdW": -1.94, "BEEF-vdW": -1.9}, {"member": "R = octadecyl", "rev-vdW-DF2": -1.94, "r²SCAN+rVV10": -2.06, "optB88-vdW": -1.89, "BEEF-vdW": -1.85}], "agreement": {"margin": 0.3, "all methods": {"on_each_member's_sign": {"agree": 5, "disagree": 0}, "on_each_pair's_order": {"agree": 0, "disagree": 0, "too_close_to_tell": 10}}, "r²SCAN+rVV10 against rev-vdW-DF2": {"on_each_member's_sign": {"agree": 5, "disagree": 0}, "on_each_pair's_order": {"agree": 0, "disagree": 0, "too_close_to_tell": 10}, "mean_difference": -0.128, "mean_absolute_difference_as_percent_of_the_mean_size": 6.5, "mean_absolute_difference_in_changes_between_members_as_percent_of_their_mean_size": null}, "optB88-vdW against rev-vdW-DF2": {"on_each_member's_sign": {"agree": 5, "disagree": 0}, "on_each_pair's_order": {"agree": 0, "disagree": 0, "too_close_to_tell": 10}, "mean_difference": 0.044, "mean_absolute_difference_as_percent_of_the_mean_size": 2.2, "mean_absolute_difference_in_changes_between_members_as_percent_of_their_mean_size": null}, "BEEF-vdW against rev-vdW-DF2": {"on_each_member's_sign": {"agree": 5, "disagree": 0}, "on_each_pair's_order": {"agree": 0, "disagree": 0, "too_close_to_tell": 10}, "mean_difference": 0.086, "mean_absolute_difference_as_percent_of_the_mean_size": 4.4, "mean_absolute_difference_in_changes_between_members_as_percent_of_their_mean_size": null}}}]}